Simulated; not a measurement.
{"material": "Pm-3m SrTiO₃(110) on P6₃/mmc InGaO₃(11-20)", "family": "junctions of semiconductors and insulators", "design": {"substrate": "InGaO3", "film": "SrTiO3", "fit": 1}, "method": "One abrupt interface between two stoichiometric slabs in vacuum, at 0 K, with the film strained to the substrate. Indices are on the axes of each space group's standard setting. Each crystal was relaxed beforehand in r²SCAN+rVV10 in VASP. The learned potential PET-MAD ranked its faces and endings, and with D3 chose the arrangement, and but for magnetic metals and some other magnets set the film's thinning and inner displacements and each slab's far face, which DFT holds as they are. r²SCAN+rVV10 in our DFT code (PAW, 480 eV, dipole correction) relaxed up to 6 Å on each side of the interface, and the same atoms of each slab alone, for up to three pairs of endings. The values are those of the pair with the highest work of separation less the cost of its two cuts, which is the potential's less what the bare slabs gain in DFT. Band edges are those of the unstrained bulk crystals in HSE06, plus any spin–orbit shift from r²SCAN in VASP, lined up by the atoms' potentials in each slab's middle, and followed to the interface along any field there.", "check_against_measurements": {"summary": "The valence offsets were compared with published measurements on 103 pairs, whatever face was measured, and the conduction offsets on 40, many of them derived from measured gaps. They were 0.91 and 0.93 eV off (root mean square). Half of the valence offsets were within 0.38 eV, but 19 missed by over 1 eV, and the worst by 3.9 eV. Sorted afterwards, those with a face that is said to be made neutral by a partly filled plane, or with a warning of a field, did no better than predicting no change, and those with a gap of over 6 eV were about 1.2 eV off. The work and the dipole are unchecked. About a fifth of the library was added after this comparison: most of its magnets, ordered alloys and semimetals, every crystal of over 24 atoms, and those with Pr, Nd or a noble gas.", "properties": {"valence offset": {"bar": "missed, with a mean error in a change of 0.92 eV, against a bar of 0.35 and 1.76 for predicting no change", "least_change_taken_as_resolved": "0.95 eV"}, "conduction offset": {"bar": "missed, with a mean error in a change of 0.70 eV, against a bar of 0.35 and 1.42 for predicting no change", "least_change_taken_as_resolved": "0.95 eV"}}}, "warnings": ["Nothing tests how far the two crystals would react in time, or whether this interface could be grown. Other faces, endings or oxygen contents can give very different values."], "caution": "Some of these results are doubtful; see the notes after them.", "substrate": {"formula": "InGaO3", "space_group": "P6_3/mmc", "lattice_lengths_A": [3.322, 3.322, 12.027], "face": "(11-20)", "cells_in_the_ending": 1, "outer_planes_before_relaxing": "In₂Ga₂O₆, In₂Ga₂O₆ at 1.7 Å", "on_the_relaxed_bare_face": "each element's outermost atom lies at a depth of 0.0 Å for O, 0.2 Å for In and 0.3 Å for Ga", "hse06_gap_eV": 3.3, "r2scan_rvv10_gap_without_spin_orbit_coupling_eV": 2.19, "spin_orbit_coupling_included": true, "bare_ionisation_energy_eV": 7.21, "bare_electron_affinity_eV": 3.91}, "film": {"formula": "SrTiO3", "space_group": "Pm-3m", "lattice_lengths_A": [3.902, 3.902, 3.902], "face": "(110)", "cells_in_the_ending": 1, "outer_planes_before_relaxing": "O, SrTiO at 1.4 Å, O₂ at 2.8 Å (the cut goes through a plane of O₂, and leaves it partly filled, with O)", "on_the_relaxed_bare_face": "each element's outermost atom lies at a depth of 0.0 Å for O, 1.0 Å for Sr and 1.1 Å for Ti", "note": "The lattice lengths are the unstrained crystal's, and the bare levels the strained film's.", "hse06_gap_eV": 3.34, "r2scan_rvv10_gap_without_spin_orbit_coupling_eV": 2.27, "spin_orbit_coupling_included": true, "bare_ionisation_energy_eV": 6.95, "bare_electron_affinity_eV": 3.62}, "fit": "3 cells of SrTiO₃(110) on 1 of InGaO₃(11-20), with [1-10] along [1-100], in 69.2 Å² and 215 atoms; the film is strained by +4.2% and +2.7% in the plane and −1.9% along its normal", "values": {"valence_offset_eV": 0.76, "conduction_offset_eV": 0.8, "work_of_separation_J_per_m2": 1.55, "shortest_distance_across_A": 1.91, "interface_dipole_eV": 0.5, "alignment": "staggered (type II), with the lower conduction edge in InGaO₃ and the higher valence edge in SrTiO₃"}, "standard_errors": {}, "definitions": {"valence_offset_eV": "The film's valence edge less the substrate's.", "conduction_offset_eV": "The film's conduction edge less the substrate's.", "work_of_separation_J_per_m2": "The energy to part the interface into two relaxed slabs, with the film still strained.", "shortest_distance_across_A": "The shortest distance between an atom of the substrate and one of the film.", "interface_dipole_eV": "How far joining raises the film's levels against the substrate's, from where a common vacuum level puts them."}, "search": ["the learned potential PET-MAD, with D3's dispersion, relaxed 32 placings, and has a work of separation of 1.61 J/m² for this one", "InGaO₃ ends, before relaxing and in one cell of its face, in In₂Ga₂O₆, In₂Ga₂O₆ at 1.7 Å", "SrTiO₃ ends, before relaxing and in one cell of its face, in O, SrTiO at 1.4 Å, O₂ at 2.8 Å (the cut goes through a plane of O₂, and leaves it partly filled, with O)"], "other_endings": [], "bonding": "shortest distance across 1.91 Å (O–Ga, the film's atom first); contacts within 1.17 times their covalent radii and 0.7 Å of both atoms' shortest: O–Ga 1.4 per nm² at 1.91 Å, Ti–O 2.9 per nm² at 1.99–2.26 Å, O–In 4.3 per nm² at 2.07–2.23 Å, Sr–O 4.3 per nm² at 2.59–2.62 Å, Sr–Ga 1.4 per nm² at 3.20 Å", "structure": {"cell_A": [[5.753, 0.0, 0.0], [0.0, 12.027, 0.0], [0.0, 0.0, 50.4]], "symbols": "In In Ga Ga O O O O O O In In Ga Ga O O O O O O In In Ga Ga O O O O O O In In Ga Ga O O O O O O In In Ga Ga O O O O O O In In Ga Ga O O O O O O In In Ga Ga O O O O O O In In Ga Ga O O O O O O In In Ga Ga O O O O O O In In Ga Ga O O O O O O In In Ga Ga O O O O O O O Sr Ti O O O Sr Ti O O O Sr Ti O O O Sr Ti O O O Sr Ti O O O Sr Ti O O O Sr Ti O O O Sr Ti O O O Sr Ti O O O Sr Ti O O O Sr Ti O O O Sr Ti O O O Sr Ti O O O Sr Ti O O O Sr Ti O O O Sr Ti O O O Sr Ti O O O Sr Ti O O O Sr Ti O O O Sr Ti O O O Sr Ti O O", "substrate_atoms": 110, "positions_from_the_learned_potential_A": [[5.73, 11.67, 7.1], [0.03, 5.65, 7.1], [4.19, 2.96, 7.17], [1.57, 8.97, 7.17], [0.24, 3.33, 7.0], [5.51, 9.35, 7.0], [4.14, 1.07, 6.94], [1.91, 10.85, 6.89], [1.61, 7.08, 6.94], [3.85, 4.84, 6.89], [2.87, 0.06, 8.51], [2.88, 6.08, 8.51], [1.09, 2.98, 8.63], [4.67, 9.0, 8.63], [2.98, 2.9, 8.64], [2.77, 8.91, 8.64], [0.97, 1.01, 8.54], [4.65, 10.97, 8.8], [4.79, 7.02, 8.53], [1.11, 4.96, 8.8], [5.74, 0.05, 10.31], [0.01, 6.07, 10.31], [3.88, 3.02, 10.32], [1.87, 9.03, 10.32], [0.05, 2.94, 10.26], [5.7, 8.95, 10.26], [3.82, 1.06, 10.31], [1.88, 10.99, 10.26], [1.93, 7.07, 10.31], [3.88, 4.97, 10.26], [2.88, 0.0, 11.94], [2.88, 6.01, 11.94], [0.96, 3.01, 11.94], [4.79, 9.02, 11.94], [2.88, 3.01, 11.94], [2.88, 9.02, 11.94], [0.96, 1.05, 11.94], [4.79, 10.98, 11.94], [4.79, 7.07, 11.94], [0.96, 4.96, 11.94], [5.75, 0.0, 13.6], [5.75, 6.01, 13.6], [3.84, 3.01, 13.6], [1.92, 9.02, 13.6], [5.75, 3.01, 13.6], [5.75, 9.02, 13.6], [3.84, 1.05, 13.6], [1.92, 10.98, 13.6], [1.92, 7.07, 13.6], [3.84, 4.96, 13.6], [2.88, 0.0, 15.26], [2.88, 6.01, 15.26], [0.96, 3.01, 15.26], [4.79, 9.02, 15.26], [2.88, 3.01, 15.26], [2.88, 9.02, 15.26], [0.96, 1.05, 15.26], [4.79, 10.98, 15.26], [4.79, 7.07, 15.26], [0.96, 4.96, 15.26], [5.75, 0.0, 16.92], [5.75, 6.01, 16.92], [3.84, 3.01, 16.92], [1.92, 9.02, 16.92], [5.75, 3.01, 16.92], [5.75, 9.02, 16.92], [3.84, 1.05, 16.92], [1.92, 10.98, 16.92], [1.92, 7.07, 16.92], [3.84, 4.96, 16.92], [2.88, 0.0, 18.59], [2.88, 6.01, 18.59], [0.96, 3.01, 18.59], [4.79, 9.02, 18.59], [2.88, 3.01, 18.59], [2.88, 9.02, 18.59], [0.96, 1.05, 18.59], [4.79, 10.98, 18.59], [4.79, 7.07, 18.59], [0.96, 4.96, 18.59], [0.01, 0.04, 20.22], [5.72, 5.93, 20.26], [3.86, 2.99, 20.28], [1.87, 9.0, 20.18], [0.02, 3.05, 20.24], [5.68, 9.03, 20.29], [3.84, 1.04, 20.3], [1.86, 10.93, 20.14], [1.85, 7.08, 20.23], [3.77, 4.95, 20.27], [2.87, 11.76, 21.84], [2.78, 6.06, 21.89], [1.09, 3.07, 21.87], [4.72, 9.04, 21.89], [3.04, 3.1, 22.08], [2.86, 9.16, 21.82], [1.23, 1.06, 21.7], [4.86, 11.14, 22.05], [4.69, 6.93, 21.95], [0.97, 5.01, 21.96], [0.16, 0.41, 23.45], [0.05, 6.53, 23.7], [4.06, 2.87, 23.67], [1.73, 9.1, 23.47], [0.05, 2.65, 23.29], [5.62, 8.83, 23.44], [4.01, 1.17, 24.54], [1.88, 10.98, 23.52], [2.09, 7.19, 23.55], [3.73, 4.32, 24.78], [1.07, 0.87, 43.51], [2.34, 10.88, 42.46], [5.43, 0.85, 42.47], [4.99, 10.91, 42.52], [3.41, 0.88, 41.28], [0.61, 0.88, 40.94], [5.21, 10.88, 39.73], [2.33, 0.8, 39.76], [2.23, 10.93, 39.75], [0.82, 0.88, 38.4], [3.7, 0.88, 38.4], [2.26, 10.9, 37.05], [5.13, 0.88, 37.05], [5.13, 10.9, 37.05], [3.7, 0.88, 35.7], [0.82, 0.88, 35.7], [5.13, 10.9, 34.34], [2.26, 0.88, 34.34], [2.26, 10.9, 34.34], [0.82, 0.88, 32.99], [3.7, 0.88, 32.99], [2.26, 10.9, 31.63], [5.13, 0.88, 31.63], [5.13, 10.9, 31.63], [3.73, 0.9, 30.22], [0.88, 0.94, 30.38], [5.16, 10.77, 28.97], [2.26, 0.77, 28.94], [2.22, 10.95, 28.95], [0.55, 0.78, 27.82], [3.46, 0.93, 27.43], [2.5, 11.13, 26.01], [5.22, 0.84, 26.34], [5.04, 10.87, 26.13], [0.97, 0.91, 25.29], [1.07, 4.88, 43.51], [2.34, 2.87, 42.46], [5.43, 4.86, 42.47], [4.99, 2.89, 42.52], [3.41, 4.89, 41.28], [0.61, 4.88, 40.94], [5.21, 2.86, 39.73], [2.33, 4.81, 39.76], [2.23, 2.91, 39.75], [0.82, 4.89, 38.4], [3.7, 4.89, 38.4], [2.26, 2.88, 37.05], [5.13, 4.89, 37.05], [5.13, 2.88, 37.05], [3.7, 4.89, 35.7], [0.82, 4.89, 35.7], [5.13, 2.88, 34.34], [2.26, 4.89, 34.34], [2.26, 2.88, 34.34], [0.82, 4.89, 32.99], [3.7, 4.89, 32.99], [2.26, 2.88, 31.63], [5.13, 4.89, 31.63], [5.13, 2.88, 31.63], [3.77, 4.87, 30.25], [0.87, 4.88, 30.32], [5.12, 2.86, 29.03], [2.19, 4.86, 28.89], [2.23, 2.96, 28.86], [0.81, 5.02, 27.62], [3.71, 5.06, 27.48], [2.11, 2.91, 26.22], [5.08, 4.62, 26.17], [5.26, 2.86, 26.51], [0.69, 5.06, 25.03], [1.07, 8.89, 43.51], [2.34, 6.87, 42.46], [5.43, 8.87, 42.47], [4.99, 6.9, 42.52], [3.41, 8.9, 41.28], [0.61, 8.89, 40.94], [5.21, 6.87, 39.73], [2.33, 8.82, 39.76], [2.23, 6.92, 39.75], [0.82, 8.9, 38.4], [3.7, 8.9, 38.4], [2.26, 6.89, 37.05], [5.13, 8.9, 37.05], [5.13, 6.89, 37.05], [3.7, 8.9, 35.7], [0.82, 8.9, 35.7], [5.13, 6.89, 34.34], [2.26, 8.9, 34.34], [2.26, 6.89, 34.34], [0.82, 8.9, 32.99], [3.7, 8.9, 32.99], [2.26, 6.89, 31.63], [5.13, 8.9, 31.63], [5.13, 6.89, 31.63], [3.67, 8.93, 30.26], [0.76, 8.93, 30.34], [5.14, 6.84, 28.94], [2.33, 8.8, 28.87], [2.26, 6.92, 29.01], [0.56, 8.79, 27.73], [3.48, 8.9, 27.49], [2.44, 6.76, 26.08], [5.56, 8.98, 26.1], [4.95, 7.26, 25.65], [1.51, 9.01, 25.38]], "relaxed_positions_A": [[5.73, 11.67, 7.1], [0.03, 5.65, 7.1], [4.19, 2.96, 7.17], [1.57, 8.97, 7.17], [0.24, 3.33, 7.0], [5.51, 9.35, 7.0], [4.14, 1.07, 6.94], [1.91, 10.85, 6.89], [1.61, 7.08, 6.94], [3.85, 4.84, 6.89], [2.87, 0.06, 8.51], [2.88, 6.08, 8.51], [1.09, 2.98, 8.63], [4.67, 9.0, 8.63], [2.98, 2.9, 8.64], [2.77, 8.91, 8.64], [0.97, 1.01, 8.54], [4.65, 10.97, 8.8], [4.79, 7.02, 8.53], [1.11, 4.96, 8.8], [5.74, 0.05, 10.31], [0.01, 6.07, 10.31], [3.88, 3.02, 10.32], [1.87, 9.03, 10.32], [0.05, 2.94, 10.26], [5.7, 8.95, 10.26], [3.82, 1.06, 10.31], [1.88, 10.99, 10.26], [1.93, 7.07, 10.31], [3.88, 4.97, 10.26], [2.88, 0.0, 11.94], [2.88, 6.01, 11.94], [0.96, 3.01, 11.94], [4.79, 9.02, 11.94], [2.88, 3.01, 11.94], [2.88, 9.02, 11.94], [0.96, 1.05, 11.94], [4.79, 10.98, 11.94], [4.79, 7.07, 11.94], [0.96, 4.96, 11.94], [5.75, 0.0, 13.6], [5.75, 6.01, 13.6], [3.84, 3.01, 13.6], [1.92, 9.02, 13.6], [5.75, 3.01, 13.6], [5.75, 9.02, 13.6], [3.84, 1.05, 13.6], [1.92, 10.98, 13.6], [1.92, 7.07, 13.6], [3.84, 4.96, 13.6], [2.88, 0.0, 15.26], [2.88, 6.01, 15.26], [0.96, 3.01, 15.26], [4.79, 9.02, 15.26], [2.88, 3.01, 15.26], [2.88, 9.02, 15.26], [0.96, 1.05, 15.26], [4.79, 10.98, 15.26], [4.79, 7.07, 15.26], [0.96, 4.96, 15.26], [5.75, 0.0, 16.92], [5.75, 6.01, 16.92], [3.84, 3.01, 16.92], [1.92, 9.02, 16.92], [5.75, 3.01, 16.92], [5.75, 9.02, 16.92], [3.84, 1.05, 16.92], [1.92, 10.98, 16.92], [1.92, 7.07, 16.92], [3.84, 4.96, 16.92], [2.88, 0.0, 18.59], [2.88, 6.01, 18.59], [0.96, 3.01, 18.59], [4.79, 9.02, 18.59], [2.88, 3.01, 18.59], [2.88, 9.02, 18.59], [0.96, 1.05, 18.59], [4.79, 10.98, 18.59], [4.79, 7.07, 18.59], [0.96, 4.96, 18.59], [0.01, 0.04, 20.23], [5.72, 5.93, 20.27], [3.86, 2.99, 20.29], [1.87, 9.0, 20.2], [0.02, 3.04, 20.23], [5.68, 9.03, 20.28], [3.84, 1.04, 20.29], [1.87, 10.94, 20.15], [1.86, 7.08, 20.23], [3.77, 4.95, 20.25], [2.87, 11.79, 21.86], [2.78, 6.04, 21.9], [1.1, 3.07, 21.86], [4.71, 9.05, 21.89], [3.05, 3.1, 22.07], [2.86, 9.17, 21.82], [1.23, 1.07, 21.7], [4.86, 11.14, 22.04], [4.68, 6.92, 21.95], [0.97, 4.99, 21.93], [0.16, 0.41, 23.46], [0.03, 6.55, 23.72], [4.07, 2.88, 23.68], [1.71, 9.09, 23.49], [0.06, 2.65, 23.28], [5.61, 8.83, 23.43], [4.0, 1.16, 24.49], [1.86, 10.98, 23.51], [2.07, 7.19, 23.54], [3.74, 4.33, 24.77], [1.08, 0.87, 43.52], [2.35, 10.88, 42.47], [5.44, 0.85, 42.48], [5.0, 10.91, 42.53], [3.42, 0.88, 41.29], [0.62, 0.88, 40.95], [5.22, 10.88, 39.73], [2.34, 0.8, 39.77], [2.24, 10.93, 39.76], [0.83, 0.88, 38.41], [3.7, 0.88, 38.41], [2.27, 10.9, 37.06], [5.14, 0.88, 37.06], [5.14, 10.9, 37.06], [3.7, 0.88, 35.7], [0.83, 0.88, 35.7], [5.14, 10.9, 34.35], [2.27, 0.88, 34.35], [2.27, 10.9, 34.35], [0.83, 0.88, 33.0], [3.7, 0.88, 33.0], [2.27, 10.9, 31.64], [5.14, 0.88, 31.64], [5.14, 10.9, 31.64], [3.75, 0.9, 30.21], [0.9, 0.94, 30.37], [5.16, 10.77, 28.99], [2.27, 0.77, 28.95], [2.23, 10.95, 28.94], [0.54, 0.78, 27.82], [3.46, 0.93, 27.41], [2.49, 11.12, 26.03], [5.22, 0.85, 26.36], [5.04, 10.87, 26.13], [0.96, 0.91, 25.29], [1.08, 4.88, 43.52], [2.35, 2.87, 42.47], [5.44, 4.86, 42.48], [5.0, 2.89, 42.53], [3.42, 4.89, 41.29], [0.62, 4.88, 40.95], [5.22, 2.86, 39.73], [2.34, 4.81, 39.77], [2.24, 2.91, 39.76], [0.83, 4.89, 38.41], [3.7, 4.89, 38.41], [2.27, 2.88, 37.06], [5.14, 4.89, 37.06], [5.14, 2.88, 37.06], [3.7, 4.89, 35.7], [0.83, 4.89, 35.7], [5.14, 2.88, 34.35], [2.27, 4.89, 34.35], [2.27, 2.88, 34.35], [0.83, 4.89, 33.0], [3.7, 4.89, 33.0], [2.27, 2.88, 31.64], [5.14, 4.89, 31.64], [5.14, 2.88, 31.64], [3.77, 4.87, 30.25], [0.87, 4.89, 30.32], [5.12, 2.87, 29.04], [2.2, 4.85, 28.91], [2.23, 2.96, 28.85], [0.81, 5.01, 27.61], [3.7, 5.05, 27.47], [2.12, 2.92, 26.22], [5.1, 4.63, 26.19], [5.25, 2.86, 26.5], [0.69, 5.07, 25.02], [1.08, 8.89, 43.52], [2.35, 6.87, 42.47], [5.44, 8.87, 42.48], [5.0, 6.9, 42.53], [3.42, 8.9, 41.29], [0.62, 8.89, 40.95], [5.22, 6.87, 39.73], [2.34, 8.82, 39.77], [2.24, 6.92, 39.76], [0.83, 8.9, 38.41], [3.7, 8.9, 38.41], [2.27, 6.89, 37.06], [5.14, 8.9, 37.06], [5.14, 6.89, 37.06], [3.7, 8.9, 35.7], [0.83, 8.9, 35.7], [5.14, 6.89, 34.35], [2.27, 8.9, 34.35], [2.27, 6.89, 34.35], [0.83, 8.9, 33.0], [3.7, 8.9, 33.0], [2.27, 6.89, 31.64], [5.14, 8.9, 31.64], [5.14, 6.89, 31.64], [3.68, 8.93, 30.26], [0.77, 8.93, 30.33], [5.15, 6.84, 28.95], [2.35, 8.8, 28.88], [2.26, 6.92, 28.99], [0.56, 8.8, 27.74], [3.49, 8.91, 27.49], [2.44, 6.77, 26.1], [5.54, 8.99, 26.13], [4.92, 7.27, 25.65], [1.48, 9.01, 25.39]], "largest_force_eV_per_A": 0.041}, "notes_on_the_results": {"warnings": ["In the slab of SrTiO₃, the elements' potentials have shifted from the bulk's by amounts that differ by 0.28 eV, and their mean places its edges.", "SrTiO₃'s bare levels, and so the dipole, are those of its partly filled plane, and may be far from a real surface's. So may the line-up, where the crystals hardly bond.", "The joined cell has rearranged, moving an atom of O in InGaO₃ by 1.4 Å, and another search could end elsewhere.", "The crystals have begun to react or mix, and the values include that. These atoms have lost at least half of their shortest bonds to their own crystal, and are bonded to the other: 1 O of InGaO₃ (from In to Ti) and 1 O of SrTiO₃ (from Ti to In)."]}, "run_times": ["structure search with the learned potential PET-MAD and D3 (215 atoms): 994 s on 16 vCPUs (AMD EPYC).", "r²SCAN+rVV10 potentials and edges of a bulk crystal in our DFT code, 2 runs (5 to 10 atoms): 4 to 6 s each on 16 vCPUs (AMD EPYC).", "HSE06 band edges of a bulk crystal in our DFT code, 2 runs (5 to 10 atoms): 5 to 8 s each on 16 vCPUs (AMD EPYC, Intel Xeon).", "r²SCAN+rVV10 relaxation of a slab in our DFT code, 3 runs (105 to 215 atoms): 92 to 1,193 s each on 16 vCPUs (AMD EPYC, Intel Xeon).", "r²SCAN+rVV10 single point of a slab in our DFT code, 3 runs (105 to 215 atoms): 54 to 243 s each on 16 vCPUs (AMD EPYC, Intel Xeon)."]}